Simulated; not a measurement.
{"series": "Ordered monolayers: R = phenyl; bare Rh(111); 3.22 molecules per nm²", "what_changes": "the head", "about": "These values are gathered from the members' own records, and the series may have further members that aren't given here. A pair of members is compared in the methods that have both. The methods disagree on it if two put it in opposite orders, each by more than any stated margin, and it's otherwise too close to tell if one is within that margin. Signs are counted likewise. A percentage is null where the mean size is within the margin. Agreement between methods doesn't show that they're right.", "quantities": [{"quantity": "the energy of the equation, per molecule, in eV", "methods_and_checks": ["Plane-wave PAW DFT in VASP 6.6.1, at 0 K with no vibrations. rev-vdW-DF2 relaxed the structures, and r²SCAN+rVV10, optB88-vdW and BEEF-vdW are single points on those. These calculations missed our marks against measured monolayers, as their changes of work function are off by 69 to 87%, mostly too negative, and their energies are unchecked. A second, harder search of 55 random layers found a packing over 0.1 eV lower for 3 of them, by up to 0.3 eV (16%). It moved their changes of work function, which depend strongly on the packing, by about 0.14 eV (12%) on average, and by up to 1.6 eV."], "members": [{"member": "R–COOH → RCOO* + ½ H₂", "note": "A ring has leant over, and binds the metal through its own carbons, so its values are unlike an upright layer's, which in BEEF-vdW is often the lower.", "rev-vdW-DF2": -1.75, "r²SCAN+rVV10": -2.12, "optB88-vdW": -1.74, "BEEF-vdW": -0.82}, {"member": "R–C≡CH → RCC* + ½ H₂", "note": "A ring has leant over, and binds the metal through its own carbons, so its values are unlike an upright layer's, which in BEEF-vdW is often the lower.", "rev-vdW-DF2": -2.5, "r²SCAN+rVV10": -2.86, "optB88-vdW": -2.26, "BEEF-vdW": -1.41}, {"member": "R–NH₂ → RNH₂*", "note": "A ring has leant over, and binds the metal through its own carbons, so its values are unlike an upright layer's, which in BEEF-vdW is often the lower.", "rev-vdW-DF2": -1.73, "r²SCAN+rVV10": -2.02, "optB88-vdW": -1.68, "BEEF-vdW": -0.82}, {"member": "R–OH → RO* + ½ H₂", "note": "A ring has leant over, and binds the metal through its own carbons, so its values are unlike an upright layer's, which in BEEF-vdW is often the lower.", "rev-vdW-DF2": -1.4, "r²SCAN+rVV10": -1.66, "optB88-vdW": -1.38, "BEEF-vdW": -0.54}, {"member": "R–PO(OH)₂ → RPO₃* + H₂", "note": "A ring has leant over, and binds the metal through its own carbons, so its values are unlike an upright layer's, which in BEEF-vdW is often the lower.", "rev-vdW-DF2": -1.2, "r²SCAN+rVV10": -1.51, "optB88-vdW": -1.29, "BEEF-vdW": -0.19}, {"member": "R–PO(OH)₂ → RPO₃H* + ½ H₂", "note": "A ring has leant over, and binds the metal through its own carbons, so its values are unlike an upright layer's, which in BEEF-vdW is often the lower. A proton has passed between the cell's heads, which hold 0 and 2 acidic H, so the equation gives only their average form.", "rev-vdW-DF2": -2.2, "r²SCAN+rVV10": -2.55, "optB88-vdW": -2.26, "BEEF-vdW": -1.18}, {"member": "R–SH → RS* + ½ H₂", "note": "A ring has leant over, and binds the metal through its own carbons, so its values are unlike an upright layer's, which in BEEF-vdW is often the lower.", "rev-vdW-DF2": -2.73, "r²SCAN+rVV10": -3.05, "optB88-vdW": -2.59, "BEEF-vdW": -1.8}, {"member": "R–SO₃H → RSO₃* + ½ H₂", "note": "A ring has leant over, and binds the metal through its own carbons, so its values are unlike an upright layer's, which in BEEF-vdW is often the lower.", "rev-vdW-DF2": -1.99, "r²SCAN+rVV10": -2.4, "optB88-vdW": -2.06, "BEEF-vdW": -1.06}], "agreement": {"margin": 0.1, "all methods": {"on_each_member's_sign": {"agree": 8, "disagree": 0}, "on_each_pair's_order": {"agree": 25, "disagree": 0, "too_close_to_tell": 3}}, "r²SCAN+rVV10 against rev-vdW-DF2": {"on_each_member's_sign": {"agree": 8, "disagree": 0}, "on_each_pair's_order": {"agree": 27, "disagree": 0, "too_close_to_tell": 1}, "mean_difference": -0.334, "mean_absolute_difference_as_percent_of_the_mean_size": 17.2, "mean_absolute_difference_in_changes_between_members_as_percent_of_their_mean_size": 9.1}, "optB88-vdW against rev-vdW-DF2": {"on_each_member's_sign": {"agree": 8, "disagree": 0}, "on_each_pair's_order": {"agree": 25, "disagree": 0, "too_close_to_tell": 3}, "mean_difference": 0.03, "mean_absolute_difference_as_percent_of_the_mean_size": 4.4, "mean_absolute_difference_in_changes_between_members_as_percent_of_their_mean_size": 20.7}, "BEEF-vdW against rev-vdW-DF2": {"on_each_member's_sign": {"agree": 8, "disagree": 0}, "on_each_pair's_order": {"agree": 27, "disagree": 0, "too_close_to_tell": 1}, "mean_difference": 0.96, "mean_absolute_difference_as_percent_of_the_mean_size": 49.5, "mean_absolute_difference_in_changes_between_members_as_percent_of_their_mean_size": 13.4}}}, {"quantity": "the change of work function, in eV", "methods_and_checks": ["Plane-wave PAW DFT in VASP 6.6.1, at 0 K with no vibrations. rev-vdW-DF2 relaxed the structures, and r²SCAN+rVV10, optB88-vdW and BEEF-vdW are single points on those. These calculations missed our marks against measured monolayers, as their changes of work function are off by 69 to 87%, mostly too negative, and their energies are unchecked. A second, harder search of 55 random layers found a packing over 0.1 eV lower for 3 of them, by up to 0.3 eV (16%). It moved their changes of work function, which depend strongly on the packing, by about 0.14 eV (12%) on average, and by up to 1.6 eV."], "members": [{"member": "R–COOH → RCOO* + ½ H₂", "note": "A ring has leant over, and binds the metal through its own carbons, so its values are unlike an upright layer's, which in BEEF-vdW is often the lower.", "rev-vdW-DF2": -1.41, "r²SCAN+rVV10": -1.34, "optB88-vdW": -1.37, "BEEF-vdW": -1.21}, {"member": "R–C≡CH → RCC* + ½ H₂", "note": "A ring has leant over, and binds the metal through its own carbons, so its values are unlike an upright layer's, which in BEEF-vdW is often the lower.", "rev-vdW-DF2": -1.69, "r²SCAN+rVV10": -1.63, "optB88-vdW": -1.65, "BEEF-vdW": -1.5}, {"member": "R–NH₂ → RNH₂*", "note": "A ring has leant over, and binds the metal through its own carbons, so its values are unlike an upright layer's, which in BEEF-vdW is often the lower.", "rev-vdW-DF2": -2.45, "r²SCAN+rVV10": -2.45, "optB88-vdW": -2.42, "BEEF-vdW": -2.29}, {"member": "R–OH → RO* + ½ H₂", "note": "A ring has leant over, and binds the metal through its own carbons, so its values are unlike an upright layer's, which in BEEF-vdW is often the lower.", "rev-vdW-DF2": -1.24, "r²SCAN+rVV10": -1.15, "optB88-vdW": -1.18, "BEEF-vdW": -1.04}, {"member": "R–PO(OH)₂ → RPO₃* + H₂", "note": "A ring has leant over, and binds the metal through its own carbons, so its values are unlike an upright layer's, which in BEEF-vdW is often the lower.", "rev-vdW-DF2": -0.2, "r²SCAN+rVV10": -0.02, "optB88-vdW": -0.13, "BEEF-vdW": 0.04}, {"member": "R–PO(OH)₂ → RPO₃H* + ½ H₂", "note": "A ring has leant over, and binds the metal through its own carbons, so its values are unlike an upright layer's, which in BEEF-vdW is often the lower. A proton has passed between the cell's heads, which hold 0 and 2 acidic H, so the equation gives only their average form.", "rev-vdW-DF2": -0.26, "r²SCAN+rVV10": -0.15, "optB88-vdW": -0.23, "BEEF-vdW": -0.06}, {"member": "R–SH → RS* + ½ H₂", "note": "A ring has leant over, and binds the metal through its own carbons, so its values are unlike an upright layer's, which in BEEF-vdW is often the lower.", "rev-vdW-DF2": -1.87, "r²SCAN+rVV10": -1.82, "optB88-vdW": -1.83, "BEEF-vdW": -1.67}, {"member": "R–SO₃H → RSO₃* + ½ H₂", "note": "A ring has leant over, and binds the metal through its own carbons, so its values are unlike an upright layer's, which in BEEF-vdW is often the lower.", "rev-vdW-DF2": -0.22, "r²SCAN+rVV10": -0.1, "optB88-vdW": -0.17, "BEEF-vdW": 0.01}], "agreement": {"margin": 0.3, "all methods": {"on_each_member's_sign": {"agree": 5, "disagree": 0, "too_close_to_tell": 3}, "on_each_pair's_order": {"agree": 22, "disagree": 0, "too_close_to_tell": 6}}, "r²SCAN+rVV10 against rev-vdW-DF2": {"on_each_member's_sign": {"agree": 5, "disagree": 0, "too_close_to_tell": 3}, "on_each_pair's_order": {"agree": 22, "disagree": 0, "too_close_to_tell": 6}, "mean_difference": 0.085, "mean_absolute_difference_as_percent_of_the_mean_size": 7.3, "mean_absolute_difference_in_changes_between_members_as_percent_of_their_mean_size": 6.3}, "optB88-vdW against rev-vdW-DF2": {"on_each_member's_sign": {"agree": 5, "disagree": 0, "too_close_to_tell": 3}, "on_each_pair's_order": {"agree": 22, "disagree": 0, "too_close_to_tell": 6}, "mean_difference": 0.045, "mean_absolute_difference_as_percent_of_the_mean_size": 3.9, "mean_absolute_difference_in_changes_between_members_as_percent_of_their_mean_size": 1.6}, "BEEF-vdW against rev-vdW-DF2": {"on_each_member's_sign": {"agree": 5, "disagree": 0, "too_close_to_tell": 3}, "on_each_pair's_order": {"agree": 22, "disagree": 0, "too_close_to_tell": 6}, "mean_difference": 0.203, "mean_absolute_difference_as_percent_of_the_mean_size": 17.3, "mean_absolute_difference_in_changes_between_members_as_percent_of_their_mean_size": 2.7}}}]}